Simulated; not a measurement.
{"property": "cleavage", "host": "BaTiO3", "host_structure": "tetragonal perovskite", "plane": "(1 1 0)", "series": ["The cleavage of tetragonal perovskite BaTiO3", "The cleavage of tetragonal perovskite crystals on (1 1 0)"], "definition": "The work of separation is the energy to part the crystal at a cut, per unit area, and so is the sum of the two new faces' energies. The rigid one moves the two sides apart with no atom relaxed, and the traction is its slope with the opening. The cut is the one with the lowest relaxed work that was found in the plane's own cell, and the lowest work also counts any wider cell that was searched. Griffith's toughness is the stress intensity at which a sharp mode-I crack on this plane releases the lowest work, by anisotropic elasticity in plane strain. It is given as a range over the directions of the crack's front. It leaves out lattice trapping and plastic flow, so a ductile metal's real toughness is far higher. The z axis is the plane's normal, so a slab's upper face is (1 1 0).", "method": "r²SCAN in VASP 6.6.1 (a patched build), on 30 atoms that are 16.8 Å thick, in a cell of 4.12 × 5.62 Å, with about 12.5 Å of vacuum once they're apart. The learned potential PET-MAD ranked 11 cuts of the plane's own cell, and searched the lowest for other forms, in 108 relaxations from shakes and bursts of heat. It searched 3 doubled cells likewise, for reconstructions and stepped cuts, in 3544 more. r²SCAN then relaxed the starts that are listed, and every value and structure here is DFT's. No atom was added or removed, and a reconstruction of a longer period would be missed. Forms in which N or O pairs as in a molecule were left out, where there was any other. Proposed forms in which a layer peels off were left out, since in a metastable crystal they begin another phase. So were clean faces on which the search's heat or hard shakes had put an atom on another element's site, or sunk one metal below another, which takes diffusion. The slab's middle, with 8 of its atoms, was held as in the crystal. The rest was relaxed on 12 k-points, and the energy is on 20 k-points, with Gaussian smearing of 0.07 eV and, where its faces differ, a dipole correction. A relaxation had that only if the slab has a gap and its two vacuum levels differ by over 1 eV. The closed cell has the same points in the plane, and its cut was opened by lengthening its third vector. All values are from plane waves to 600 eV and the PAW datasets Ba_sv_GW, Ti_sv_GW and O_GW_new. Stresses were corrected for the basis's Pulay stress. Moments, parallel on each face, were tried on the atoms that lose bonds, in the rigid cut and in any low slab with a gap under 0.6 eV. A magnetic state is given if it's over 4 meV lower, so where moments are just setting in, a traction can be too high by a few per cent of the peak. PBEsol and r²SCAN+rVV10 repeated the key energies, and the traction at r²SCAN's peak, as single points on its structures, strained to their own lattices, but for r²SCAN+rVV10, which is on r²SCAN's. HSE06 repeated the relaxed work on the unstrained structures and 12 k-points, with r²SCAN's change to the finer mesh added. The other functionals had the starting moments of r²SCAN's magnetic states, and tried no others. Bader's charges are from critic2. Neighbours are listed out to 2.43 Å, or to 1.22 times the nearest one's distance if that is more, and gaps are those on the k-mesh. There is no spin–orbit coupling, zero-point motion or temperature.", "known_errors": "On the cases calculated so far, the main method missed its check against published measurements, most of them taken from abstracts or at second hand: Griffith's toughness was off by 31% (0.18 MPa√m) at the median of 37 measured planes of brittle crystals, and too low in 25, and the order was right in 92% of the pairs whose measurements differ by over 30%. The plane of lowest toughness was one that is seen to cleave most readily in 36 of 47 crystals. In a sample of planes, a finer k-mesh or a thicker slab moved the work by under 1%, but by 3% where a face reconstructs deeply. Single points in a second code, our DFT code, on the same structures gave most works within 2%, and all within about 4%. With dispersion a slab still attracts its images: twice the vacuum raised such functionals' works by up to 0.013 J/m², which is 3% of a layered crystal's. A harder search of the wider cells was then added wherever a wider form competes, except in metallic elements, but such a plane may have a still lower one. The traction is that of the cut of the lowest rigid work, and on the learned potential another cut's peak is over 10% lower in 4% of planes.", "doubts": ["Some of these results are doubtful; see the notes after them."], "rigid_work_of_separation_J_per_m2": {"r2SCAN": 4.36, "PBEsol": 4.16, "r2SCAN+rVV10": 4.82}, "relaxed_work_of_separation_J_per_m2": {"r2SCAN": 2.42, "PBEsol": 2.33, "r2SCAN+rVV10": 2.89, "HSE06": 2.12}, "relaxed_work_of_separation_in_a_wider_cell_J_per_m2": {"r2SCAN": 2.28, "PBEsol": 2.29, "r2SCAN+rVV10": 2.79, "HSE06": null}, "agreement_on_the_lowest_work": "The methods span 0.51 J/m², or 21% of their mean size.", "peak_traction_GPa": {"r2SCAN": 28.9, "PBEsol": 28.3, "r2SCAN+rVV10": 30.4}, "agreement_on_the_traction": "The methods span 2.1 GPa, or 7% of their mean size.", "opening_at_the_peak_r2SCAN_ang": 0.55, "cut": {"bonds_broken_in_the_cell": "2 Ti–O of 1.99 Å, 2 Ba–O of 2.79 Å, 2 Ba–O of 2.81 Å", "outermost_atoms": "1 O on both faces", "shape": "it shares one atomic plane's atoms between the sides", "bonds_broken_per_nm2": 25.9, "rigid_work_per_broken_bond_r2SCAN_eV": 1.05}, "perfect_crystal_r2SCAN": {"space_group": "P4mm (99)", "conventional_cell_to_which_the_indices_refer": {"a_ang": 3.971, "c_ang": 4.118}, "gap_eV": 2.22, "atoms": [{"element": "O", "neighbours_ang": "2 Ti at 1.993", "bader_charge_e": -1.3}, {"element": "Ba", "neighbours_ang": "4 O at 2.795, 4 O at 2.813, 4 O at 2.928", "bader_charge_e": 1.57}, {"element": "Ti", "neighbours_ang": "1 O at 1.818, 4 O at 1.993, 1 O at 2.300", "bader_charge_e": 2.28}, {"element": "O", "neighbours_ang": "1 Ti at 1.818, 1 Ti at 2.300", "bader_charge_e": -1.26}]}, "rigid_opening_r2SCAN": {"columns": ["opening_ang", "energy_J_per_m2", "traction_GPa", "gap_eV"], "rows": ["0 | 0.0 | -0.03 | 2.22", "0.15 | 0.131 | 16.0 | 2.15", "0.3 | 0.443 | 24.7 | 1.91", "0.45 | 0.845 | 28.4 | 1.74", "0.55 | 1.132 | 28.9 | 1.67", "0.6 | 1.277 | 28.8 | 1.64", "0.8 | 1.837 | 26.9 | 1.6", "1.05 | 2.456 | 22.4 | 1.62", "1.4 | 3.124 | 15.8 | 1.57", "1.9 | 3.719 | 8.49 | 1.4", "2.6 | 4.107 | 3.31 | 1.31", "3.6 | 4.293 | 0.86 | 1.27", "apart | 4.364 | – | 1.26"]}, "starts_on_the_coarser_mesh_r2SCAN": [{"start": "the rigid cut", "cut": {"bonds_broken_in_the_cell": "1 Ti–O of 1.82 Å, 2 Ti–O of 1.99 Å, 2 Ba–O of 2.79 Å, 4 Ba–O of 2.81 Å", "outermost_atoms": "1 O on the upper face and 2 O on the lower", "shape": "the sides interlock by 1.40 Å"}, "work_J_per_m2": 6.34, "ended": "with atoms on other sites"}, {"start": "the rigid cut", "work_J_per_m2": 2.42, "ended": "as the one given"}, {"start": "another start's end, with its atoms renumbered", "work_J_per_m2": 6.31}, {"start": "the potential's lowest", "work_J_per_m2": 2.43}, {"start": "a shake of the best", "work_J_per_m2": 2.42}, {"start": "the potential's lowest", "cells": 2, "work_J_per_m2": 2.28, "ended": "as the one given"}, {"start": "the potential's lowest", "cells": 2, "cut": "another, which is stepped", "work_J_per_m2": 2.28}, {"start": "a shake of the best", "cells": 2, "work_J_per_m2": 2.28}], "relaxed_slab_r2SCAN": {"slab_gap_eV": 2.54, "ionisation_energy_of_the_highest_filled_level_which_may_be_a_surface_state_eV": 5.96, "outermost_atoms_of_either_face": [{"element": "O", "depth_ang": 0.0, "moved_outwards_ang": -0.25, "moved_sideways_ang": 0.06, "neighbours_ang": "1 Ti at 1.746", "bader_charge_e": -1.17}, {"element": "Ba", "depth_ang": 0.98, "moved_outwards_ang": 0.17, "moved_sideways_ang": 0.09, "neighbours_ang": "1 O at 2.620, 1 O at 2.715, 1 O at 2.744, 1 O at 2.762, 2 O at 2.890, 1 O at 2.957, 1 O at 3.013, 1 O at 3.065", "bader_charge_e": 1.6}, {"element": "O", "depth_ang": 1.19, "moved_outwards_ang": -0.04, "moved_sideways_ang": 0.16, "neighbours_ang": "1 Ti at 1.896, 1 Ti at 2.269", "bader_charge_e": -1.32}, {"element": "Ti", "depth_ang": 1.26, "moved_outwards_ang": -0.11, "moved_sideways_ang": 0.15, "neighbours_ang": "1 O at 1.746, 1 O at 1.811, 1 O at 1.896, 1 O at 2.127, 1 O at 2.269", "bader_charge_e": 2.17}, {"element": "O", "depth_ang": 2.44, "moved_outwards_ang": 0.12, "moved_sideways_ang": 0.22, "neighbours_ang": "1 Ti at 1.903, 1 Ti at 2.127", "bader_charge_e": -1.31}], "structure": {"cell_ang": [[4.118, 0.0, 0.0], [0.0, 5.616, 0.0], [0.0, 0.0, 29.3]], "atoms_ang": ["O -2.154 -1.335 6.501", "O -2.132 4.349 9.178", "Ba -0.034 2.896 7.479", "Ti -2.020 -0.140 7.766", "O -0.150 0.164 7.696", "O -2.178 1.629 8.936", "O -2.143 7.050 11.823", "Ba -0.008 5.647 10.486", "Ti -1.981 2.777 10.442", "O -0.163 2.851 10.433", "O -2.159 4.254 11.900", "O -2.153 9.829 14.675", "Ba -0.001 8.425 13.271", "Ti -1.984 5.616 13.271", "O -0.166 5.616 13.271", "O -2.153 7.021 14.675", "O -2.159 12.679 17.449", "Ba -0.001 11.233 16.079", "Ti -1.984 8.425 16.079", "O -0.166 8.425 16.079", "O -2.143 9.858 17.527", "O -2.178 15.670 20.413", "Ba -0.008 14.072 18.863", "Ti -1.981 11.202 18.908", "O -0.163 11.276 18.916", "O -2.132 12.773 20.171", "O -2.154 18.322 22.848", "Ba -0.034 16.937 21.870", "Ti -2.020 13.901 21.583", "O -0.150 14.205 21.654"]}}, "slab_in_the_wider_cell_r2SCAN": {"cell": "6.96 × 6.96 Å at 107°", "sort": "a reconstruction of the same cut", "slab_gap_eV": 2.43, "ionisation_energy_of_the_highest_filled_level_which_may_be_a_surface_state_eV": 6.23, "outermost_atoms_of_either_face": [{"element": "O", "depth_ang": 0.0, "neighbours_ang": "1 Ti at 1.760", "bader_charge_e": -1.19}, {"element": "O", "depth_ang": 0.47, "neighbours_ang": "1 Ti at 1.738", "bader_charge_e": -1.2}, {"element": "Ba", "depth_ang": 0.91, "neighbours_ang": "1 O at 2.577, 1 O at 2.681, 1 O at 2.779, 1 O at 2.804, 1 O at 2.982, 1 O at 3.014, 1 O at 3.070, 1 O at 3.086, 1 O at 3.127", "bader_charge_e": 1.61}, {"element": "Ti", "depth_ang": 0.94, "neighbours_ang": "2 O at 1.760, 1 O at 1.900, 2 O at 2.239", "bader_charge_e": 2.18}, {"element": "O", "depth_ang": 0.97, "neighbours_ang": "1 Ti at 1.852, 1 Ti at 1.900", "bader_charge_e": -1.28}], "structure": {"cell_ang": [[4.118, -5.616, 0.0], [4.118, 5.616, 0.0], [0.0, 0.0, 29.3]], "atoms_ang": ["O -2.139 -1.461 6.450", "O -2.189 4.142 8.978", "Ba -0.036 2.638 7.358", "Ti -2.444 -0.002 7.386", "O -2.138 1.457 6.449", "O -2.127 1.375 9.121", "O -2.157 7.003 11.856", "Ba 0.007 5.614 10.523", "Ti -1.981 2.694 10.420", "O -0.161 2.808 10.420", "O -2.157 4.225 11.855", "O -2.153 9.826 14.674", "Ba -0.001 8.422 13.270", "Ti -1.984 5.614 13.270", "O -0.166 5.614 13.270", "O -2.153 7.018 14.674", "O -2.157 12.648 17.492", "Ba -0.001 11.230 16.078", "Ti -1.984 8.422 16.078", "O -0.166 8.422 16.078", "O -2.146 9.816 17.471", "O -2.189 15.510 20.369", "Ba 0.007 14.038 18.825", "Ti -1.981 11.118 18.927", "O -0.161 11.232 18.927", "O -2.189 12.566 20.369", "O -2.138 18.195 22.899", "Ba -0.036 17.013 21.990", "Ti -2.002 14.038 21.408", "O -0.225 14.038 21.934", "O 0.710 -0.002 6.919", "O 1.991 4.237 9.122", "Ba 4.082 2.974 7.357", "Ti 2.117 -0.002 7.939", "O 3.893 -0.002 7.414", "O 1.930 1.469 8.979", "O 1.973 7.007 11.876", "Ba 4.094 5.614 10.517", "Ti 2.137 2.917 10.421", "O 3.957 2.804 10.421", "O 1.972 4.219 11.877", "O 1.965 9.826 14.674", "Ba 4.117 8.422 13.270", "Ti 2.134 5.614 13.270", "O 3.952 5.614 13.270", "O 1.965 7.018 14.674", "O 1.973 12.645 17.472", "Ba 4.117 11.230 16.078", "Ti 2.134 8.422 16.078", "O 3.952 8.422 16.078", "O 1.961 9.811 17.493", "O 1.991 15.415 20.226", "Ba 4.094 14.038 18.831", "Ti 2.137 11.341 18.928", "O 3.957 11.228 18.928", "O 1.991 12.661 20.227", "O 0.710 19.654 22.429", "Ba 4.082 16.678 21.991", "Ti 1.674 14.037 21.962", "O 1.980 15.496 22.898"]}}, "notes_on_the_results": {"doubts": ["In r²SCAN this structure is unstable, or nearly so, even with no load: its lowest phonon is 3.83i THz at Γ, and its stiffness's least eigenvalue 73 GPa. So the values are those of a crystal that may distort only as far as its cell and symmetry allow.", "The narrow slab's relaxation reaches its held middle, whose bonds changed by up to 2.6% and whose forces reach 0.5 eV/Å. So a thicker slab may give a lower work.", "The wider slab's relaxation reaches its held middle, whose bonds changed by up to 1.5% and whose forces reach 0.6 eV/Å. So a thicker slab may give a lower work.", "HSE06 gave no result in the wider cell. Its run crashed, or ran out of time or memory."]}, "run_times": ["r²SCAN relaxation of the crystal, in VASP (5 atoms): 278 s on 16 vCPUs (AMD EPYC).", "a search of cuts and their faces on the learned potential PET-MAD (30 atoms): 344 s on 16 vCPUs (Intel Xeon).", "r²SCAN relaxation of a slab, in VASP, 4 runs (30 atoms): 2,394 to 12,745 s each on 16 vCPUs (AMD EPYC, Intel Xeon).", "r²SCAN relaxation of a slab, from a shake, in VASP (30 atoms): 2,500 s on 16 vCPUs (AMD EPYC).", "r²SCAN single point of a slab, in VASP, 5 runs (30 atoms): 561 to 1,740 s each on 16 vCPUs (AMD EPYC, Intel Xeon).", "r²SCAN single point of the closed cell, in VASP, 2 runs (30 atoms): 157 to 251 s each on 16 vCPUs (AMD EPYC).", "r²SCAN single point of a partly opened cut, in VASP, 11 runs (30 atoms): 303 to 655 s each on 16 vCPUs (AMD EPYC).", "PBEsol relaxation of the crystal, in VASP (5 atoms): 70 s on 16 vCPUs (AMD EPYC).", "PBEsol single point of the closed cell, in VASP (30 atoms): 173 s on 16 vCPUs (AMD EPYC).", "PBEsol single point of a slab, in VASP, 2 runs (30 atoms): 592 to 728 s each on 16 vCPUs (AMD EPYC).", "PBEsol single point of a partly opened cut, in VASP (30 atoms): 273 s on 16 vCPUs (AMD EPYC).", "r²SCAN+rVV10 single point of the closed cell, in VASP (30 atoms): 343 s on 16 vCPUs (Intel Xeon).", "r²SCAN+rVV10 single point of a slab, in VASP, 2 runs (30 atoms): 678 to 1,095 s each on 16 vCPUs (AMD EPYC).", "r²SCAN+rVV10 single point of a partly opened cut, in VASP (30 atoms): 454 s on 16 vCPUs (AMD EPYC).", "HSE06 single point of the closed cell, in VASP (30 atoms): 4,895 s on 32 vCPUs (AMD EPYC).", "HSE06 single point of a slab, in VASP, 2 runs (30 to 60 atoms): 8,634 to 17,580 s each on 32 vCPUs (AMD EPYC, Intel Xeon).", "a search of faces in a wider cell on the learned potential PET-MAD, 6 runs (60 atoms): 2,059 to 6,696 s each on 16 vCPUs (AMD EPYC).", "r²SCAN relaxation of a slab, in VASP, 4 runs (60 atoms): 1,337 to 3,198 s each on 32 vCPUs (AMD EPYC, Intel Xeon).", "r²SCAN relaxation of a slab, from a shake, in VASP (60 atoms): 6,231 s on 32 vCPUs (AMD EPYC).", "r²SCAN single point of a slab, in VASP, 4 runs (60 atoms): 1,316 to 2,231 s each on 32 vCPUs (AMD EPYC).", "PBEsol single point of a slab, in VASP, 2 runs (60 atoms): 914 to 1,300 s each on 32 vCPUs (AMD EPYC).", "r²SCAN+rVV10 single point of a slab, in VASP, 2 runs (60 atoms): 1,887 to 3,880 s each on 32 vCPUs (AMD EPYC).", "a single point, in VASP, with no result as it passed its time limit: 36,004 s on 32 vCPUs (AMD EPYC).", "r²SCAN phonons and stiffness of the unstrained crystal, in VASP (20 atoms): 760 s on 32 vCPUs (Intel Xeon)."]}